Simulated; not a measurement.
{"formula": "CsMnP2S7", "space_group": "C2", "property": "magnetic ground state among collinear orders", "method": {"name": "r²SCAN+rVV10", "program": "dft", "known_error": "On metals of V to Ni other than oxides and halides in our tests, it told rightly whether a magnet has a net moment or is an antiferromagnet in 82 of 96, made strong magnets' net moments 14% too large on average, and gave moments to 13 of 22 that have no magnetic order. Its competing phases and elements may have used any of our builds. Put on one zero, their energies agreed within 0.13 meV per atom in nine of ten, but about one magnetic run in fifty ended in another state."}, "notes": ["The moments are spins alone, and a site's is that within a sphere whose radius is about 0.4 of its atom's shortest bond.", "The polarisation is averaged over about 0.1 eV.", "r²SCAN+rVV10 can give a metal moments that are too large, or that the real one lacks, and can choose the wrong order."], "caution": "Some of these results are doubtful; see the notes after them.", "values": {"magnetic_order": "ferromagnetic", "kind_of_order_is_decided_in_this_method": false, "net_moment_μB_per_formula_unit": 4.0, "magnetisation_T": 0.17, "site_moments_μB": {"Mn": 3.69}, "spin_polarisation_at_fermi_level_percent": 100, "whole_band_gap_of_the_insulating_spin_eV": 2.11, "list_of_orders": [{"order": "parallel spins", "energy_meV_per_magnetic_atom": 0}, {"order": "spins opposed in none of the Mn–Mn pairs at 6.48 Å and all at 6.64 Å", "energy_meV_per_magnetic_atom": 1.5}, {"order": "spins opposed in 1/4 of the Mn–Mn pairs at 6.48 Å and none at 6.64 Å", "energy_meV_per_magnetic_atom": 9.3}, {"order": "spins opposed in half of the Mn–Mn pairs at 6.48 Å and none at 6.64 Å", "energy_meV_per_magnetic_atom": 14.7}, {"order": "spins opposed in all of the Mn–Mn pairs at 6.48 Å and all at 6.64 Å", "energy_meV_per_magnetic_atom": 36}]}, "structure": {"cell": {"a": 8.637, "b": 9.65, "c": 6.642, "beta": 97.4}, "sites": [["Cs", "2a", 0, 0, 0], ["Mn", "2b", 0, 0.406, 0.5], ["P", "4c", 0.1978, 0.7578, 0.5751], ["S", "2b", 0, 0.8919, 0.5], ["S", "4c", 0.1366, 0.592, 0.7271], ["S", "4c", 0.1569, 0.3812, 0.2355], ["S", "4c", 0.1926, 0.2352, 0.6723]], "relaxed_in": "r²SCAN+rVV10", "starting_structure": "a guess, made by putting other elements into another crystal's structure, and relaxing or resizing it with learned potentials"}, "ground_state": {"method": "r²SCAN+rVV10", "program": "dft", "energy_above_hull_meV_per_atom": 0}, "notes_on_the_results": {"notes": ["By their coarse meshes of k-points, the list's energies can be several meV off.", "The magnetic order is undecided, since the lowest states are too close to rank with confidence. One of them has opposed spins and no net moment, and the values are for another.", "This is the lowest state found from 11 collinear starts. The list's distances and energies, per Mn, are from rougher runs with fewer k-points, on the structure relaxed from parallel spins. With the full k-points, and relaxed only where that promised a gain, the best other state lies 2.1 meV per Mn higher. The list leaves out further states, from +15.2 up.", "It is a half-metal, with its gap in the minority spin.", "The ground state's bands, in r²SCAN+rVV10, touch or overlap only slightly, and that functional can close a real gap."]}}